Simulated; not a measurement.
{"material": "Pm-3m TbMg(100) on C2/m Sc₂Si₂O₇(110)", "family": "metals on semiconductors and insulators", "design": {"substrate": "Sc2Si2O7", "film": "TbMg", "fit": 1}, "method": "One abrupt interface between two stoichiometric slabs in vacuum, at 0 K, with the film strained to the substrate. Indices are on the axes of each space group's standard setting. Each crystal was relaxed beforehand in r²SCAN+rVV10 in VASP. The learned potential PET-MAD ranked its faces and endings, and with D3 chose the arrangement, and but for magnetic metals and some other magnets set the film's thinning and inner displacements and each slab's far face, which DFT holds as they are. r²SCAN+rVV10 in our DFT code (PAW, 480 eV, dipole correction) relaxed up to 6 Å on each side of the interface, and the same atoms of each slab alone, for up to three pairs of endings. The values are those of the pair with the highest work of separation less the cost of its two cuts, which is the potential's less what the bare slabs gain in DFT. Band edges are those of the unstrained bulk crystals in HSE06, plus any spin–orbit shift from r²SCAN in VASP, lined up by the atoms' potentials in each slab's middle, and followed to the interface along any field there.", "check_against_measurements": {"summary": "The barriers were compared with published measurements on 249 pairs, whatever face was measured and with a pair's two barriers related by its measured gap, and were 0.45 eV off for electrons and 0.53 for holes (root mean square), with the largest misses on wide gaps. Their differences between two substrates under one metal beat predicting none, though for electrons only narrowly without the gaps of over 5 eV, but those between two metals on one substrate didn't: they were 0.44 eV off against 0.38, though 70% of those measured at 0.2 eV or more had the right sign. The works were compared with those of 62 pairs, mostly from liquid drops on ceramics or glass and then raised by 28% (the median by which the solid metals' calculated surface energies exceed their liquids' measured surface tensions), and were 0.76 J/m² too high on average, most of all on nitrides, SiC and diamond, and their differences were worse than predicting none (1.04 against 0.54 J/m²). The dipole is unchecked. Where two metals' barriers were calculated to differ by 0.65 eV or more, the measured difference was typically a third of that, so a ranking of metals is the calculation's, and may not hold in real contacts. The 25 electron barriers that were calculated at 0.6 eV or less, with 1.5 eV or more for holes, were 0.5 eV too low on average. About a fifth of the library was added after this comparison: most of its magnets, ordered alloys and semimetals, every crystal of over 24 atoms, and those with Pr, Nd or a noble gas. Eleven electron barriers with those metals, seven of them Cr's, were then 0.77 eV off, or 0.43 without Cr on BN, which was 2.2 eV too low. Three more were stopped unfinished.", "properties": {"electron barrier": {"bar": "missed, with an error in a change of substrate of 0.63 eV, against a bar of 0.40 and 1.31 for predicting no change", "least_change_taken_as_resolved": "0.65 eV"}, "hole barrier": {"bar": "missed, with an error in a change of substrate of 0.80 eV, against a bar of 0.40 and 1.71 for predicting no change", "least_change_taken_as_resolved": "0.8 eV"}}, "failed": {"a barrier's change between two metals on one substrate": "an error of 0.44 eV, against a bar of 0.40 and 0.38 for predicting no change", "work of separation": "an error in a change of 1.04 J/m², against a bar of 0.45 and 0.54 for predicting no change"}}, "known_limit": "Against measurements of liquid metals on crystals with a gap, this method's works of separation did worse than predicting no change. They are those of ideal, clean faces, and can be many times the measured ones, above all on diamond, SiC and nitrides. Where our DFT code holds a lanthanide's 4f shell in the core, it uses pslibrary's PAW files with an added f projector. That projector was set by agreement with VASP, so a repeat in VASP isn't wholly independent.", "warnings": ["The 4f electrons of Tb are held in the core, as for a trivalent atom, by pslibrary's PAW files with an added f projector that was set by agreement with VASP.", "Nothing tests how far the two crystals would react in time, or whether this interface could be grown. Other faces, endings or oxygen contents can give very different values."], "caution": "Some of these results are doubtful; see the notes after them.", "substrate": {"formula": "Sc2Si2O7", "space_group": "C2/m", "lattice_lengths_A": [6.513, 8.496, 4.681], "face": "(110)", "cells_in_the_ending": 1, "outer_planes_before_relaxing": "O₂, Sc at 0.4 Å, Si at 0.9 Å, O at 1.6 Å", "on_the_relaxed_bare_face": "each element's outermost atom lies at a depth of 0.0 Å for O, 0.7 Å for Sc and 0.9 Å for Si", "hse06_gap_eV": 6.39, "r2scan_rvv10_gap_without_spin_orbit_coupling_eV": 4.94, "spin_orbit_coupling_included": false, "bare_ionisation_energy_eV": 8.66, "bare_electron_affinity_eV": 2.28}, "film": {"formula": "TbMg", "space_group": "Pm-3m", "lattice_lengths_A": [3.788, 3.788, 3.788], "face": "(100)", "cells_in_the_ending": 1, "outer_planes_before_relaxing": "Tb, Mg at 1.9 Å", "on_the_relaxed_bare_face": "each element's outermost atom lies at a depth of 0.0 Å for Tb and 1.8 Å for Mg", "note": "The lattice lengths are the unstrained crystal's, and the bare levels the strained film's.", "bare_work_function_eV": 2.91}, "fit": "7 cells of TbMg(100) on 4 of Sc₂Si₂O₇(110), with [011] along [1-10], in 99.3 Å² and 232 atoms; the film is strained by +0.1% and −1.2% in the plane and +0.8% along its normal", "values": {"electron_barrier_eV": 0.7, "hole_barrier_eV": 5.68, "work_of_separation_J_per_m2": 1.47, "shortest_distance_across_A": 2.25, "interface_dipole_eV": -0.07}, "standard_errors": {"electron_barrier_eV": 0.2, "hole_barrier_eV": 0.2, "interface_dipole_eV": 0.2}, "definitions": {"electron_barrier_eV": "The substrate's conduction edge less the Fermi level.", "hole_barrier_eV": "The Fermi level less the substrate's valence edge.", "work_of_separation_J_per_m2": "The energy to part the interface into two relaxed slabs, with the film still strained.", "shortest_distance_across_A": "The shortest distance between an atom of the substrate and one of the film.", "interface_dipole_eV": "How far joining raises the film's levels against the substrate's, from where a common vacuum level puts them.", "standard_errors": "Rough allowances for tied endings, a field in a slab, charge in r²SCAN's bands or a semimetal's gap on the k-mesh. They aren't statistical, and leave out the method's own error."}, "search": ["the learned potential PET-MAD, with D3's dispersion, relaxed 32 placings of 2 pairs of endings, and has a work of separation of 1.50 J/m² for this one", "Sc₂Si₂O₇ ends, before relaxing and in one cell of its face, in O₂, Sc at 0.4 Å, Si at 0.9 Å, O at 1.6 Å", "TbMg ends, before relaxing and in one cell of its face, in Tb, Mg at 1.9 Å", "the potential has no spin, and was given Y in place of Tb"], "other_endings": ["in the same DFT with TbMg ending in Mg, Tb at 1.9 Å, which ranks 0.65 J/m² behind: electron barrier 0.90 eV, hole barrier 5.49 eV, dipole +0.39 eV and work of separation 0.82 J/m², with a bare work function of 3.57 eV for TbMg and Mg–O nearest across (its joined cell's furthest atom, of Mg, moved 0.80 Å)"], "bonding": "shortest distance across 2.25 Å (Tb–O, the film's atom first); contacts within 1.17 times their covalent radii and 0.7 Å of both atoms' shortest: Tb–O 8.1 per nm² at 2.25–2.41 Å, Tb–Si 1.0 per nm² at 2.98 Å", "structure": {"cell_A": [[-0.717, 5.304, 0.0], [-18.724, 0.0, 0.0], [0.0, 0.0, 50.4]], "symbols": "O O Sc Si O O O Si Sc O O O O Sc Si O O O Si Sc O O O O Sc Si O O O Si Sc O O O O Sc Si O O O Si Sc O O O O Sc Si O O O Si Sc O O O O Sc Si O O O Si Sc O O O O Sc Si O O O Si Sc O O O O Sc Si O O O Si Sc O O O O Sc Si O O O Si Sc O O O O Sc Si O O O Si Sc O O O O Sc Si O O O Si Sc O O O O Sc Si O O O Si Sc O O O O Sc Si O O O Si Sc O O O O Sc Si O O O Si Sc O O O O Sc Si O O O Si Sc O O O O Sc Si O O O Si Sc O O Mg Tb Mg Tb Mg Tb Mg Tb Mg Tb Mg Tb Mg Tb Mg Tb Mg Tb Mg Tb Mg Tb Mg Tb Mg Tb Mg Tb Mg Tb Mg Tb Mg Tb Mg Tb Mg Tb Mg Tb Mg Tb Mg Tb Mg Tb Mg Tb Mg Tb Mg Tb Mg Tb Mg Tb", "substrate_atoms": 176, "positions_from_the_learned_potential_A": [[-11.42, 0.29, 7.91], [-14.44, 2.59, 7.67], [-13.02, 3.84, 8.34], [-10.66, 1.57, 8.55], [-11.77, 2.56, 9.32], [-9.69, 1.01, 9.75], [-13.66, 4.14, 10.21], [-13.83, 0.02, 10.9], [-12.25, 2.89, 11.34], [-11.13, 4.66, 11.68], [-12.91, 0.98, 11.85], [-10.85, 2.13, 12.83], [-13.38, 3.8, 12.83], [-11.51, 0.2, 13.26], [-9.92, 3.16, 13.69], [-10.85, 4.28, 14.43], [-13.85, 2.3, 14.83], [-12.17, 0.33, 15.23], [-13.1, 1.45, 15.98], [-11.51, 4.41, 16.41], [-9.64, 0.81, 16.84], [-12.17, 2.48, 16.84], [-10.13, 3.63, 17.92], [-12.67, 5.3, 17.92], [-10.8, 1.7, 18.35], [-13.89, 4.66, 18.78], [-14.1, 0.47, 19.52], [-13.14, 3.8, 19.92], [-11.46, 1.83, 20.32], [-12.39, 2.95, 21.06], [-10.08, 0.61, 21.5], [-13.6, 2.31, 21.95], [-11.47, 3.98, 21.96], [-14.08, 5.16, 23.06], [-11.19, 1.48, 23.1], [-10.08, 3.25, 23.38], [-12.47, 0.91, 23.91], [-13.35, 2.1, 24.6], [-11.85, 0.15, 25.21], [-10.56, 3.72, 25.41], [-11.56, 4.73, 26.23], [-13.98, 2.38, 26.54], [-12.5, 3.75, 27.14], [-9.96, 0.55, 27.04], [-6.74, 0.29, 7.91], [-9.76, 2.59, 7.67], [-8.34, 3.84, 8.34], [-5.98, 1.57, 8.55], [-7.08, 2.56, 9.32], [-5.01, 1.01, 9.75], [-8.98, 4.14, 10.21], [-9.15, 0.02, 10.9], [-7.57, 2.89, 11.34], [-6.45, 4.66, 11.68], [-8.23, 0.98, 11.85], [-6.17, 2.13, 12.83], [-8.7, 3.8, 12.83], [-6.83, 0.2, 13.26], [-5.24, 3.16, 13.69], [-6.17, 4.28, 14.43], [-9.17, 2.3, 14.83], [-7.49, 0.33, 15.23], [-8.42, 1.45, 15.98], [-6.83, 4.41, 16.41], [-4.96, 0.81, 16.84], [-7.49, 2.48, 16.84], [-5.45, 3.63, 17.92], [-7.99, 5.3, 17.92], [-6.11, 1.7, 18.35], [-9.2, 4.66, 18.78], [-9.42, 0.47, 19.52], [-8.45, 3.8, 19.92], [-6.78, 1.83, 20.32], [-7.7, 2.95, 21.06], [-5.4, 0.61, 21.5], [-8.92, 2.32, 21.95], [-6.78, 3.97, 21.95], [-9.42, 5.17, 22.94], [-6.52, 1.47, 23.08], [-5.36, 3.21, 23.34], [-7.83, 0.89, 23.84], [-8.71, 2.03, 24.6], [-7.96, 5.23, 25.02], [-5.96, 3.48, 25.3], [-6.97, 4.52, 26.03], [-9.34, 2.49, 26.5], [-7.8, 3.65, 27.12], [-5.44, 0.3, 26.91], [-2.05, 0.29, 7.91], [-5.08, 2.59, 7.67], [-3.65, 3.84, 8.34], [-1.3, 1.57, 8.55], [-2.4, 2.56, 9.32], [-0.33, 1.01, 9.75], [-4.29, 4.14, 10.21], [-4.47, 0.02, 10.9], [-2.88, 2.89, 11.34], [-1.77, 4.66, 11.68], [-3.55, 0.98, 11.85], [-1.49, 2.13, 12.83], [-4.02, 3.8, 12.83], [-2.15, 0.2, 13.26], [-0.56, 3.16, 13.69], [-1.49, 4.28, 14.43], [-4.49, 2.3, 14.83], [-2.81, 0.33, 15.23], [-3.74, 1.45, 15.98], [-2.15, 4.41, 16.41], [-0.28, 0.81, 16.84], [-2.81, 2.48, 16.84], [-0.77, 3.63, 17.92], [-3.3, 5.3, 17.92], [-1.43, 1.7, 18.35], [-4.52, 4.66, 18.78], [-4.74, 0.47, 19.52], [-3.77, 3.8, 19.92], [-2.1, 1.83, 20.32], [-3.02, 2.95, 21.06], [-0.72, 0.61, 21.5], [-4.22, 2.29, 21.93], [-2.1, 3.95, 21.97], [-4.72, 5.13, 22.94], [-1.81, 1.41, 23.15], [-0.7, 3.2, 23.42], [-3.1, 0.78, 23.9], [-4.0, 1.95, 24.6], [-3.34, 5.08, 25.09], [-1.26, 3.48, 25.46], [-2.38, 4.41, 26.2], [-4.84, 2.18, 26.45], [-3.25, 3.38, 27.14], [-0.91, 0.32, 26.99], [-16.1, 0.29, 7.91], [-0.4, 2.59, 7.67], [-17.7, 3.84, 8.34], [-15.34, 1.57, 8.55], [-16.45, 2.56, 9.32], [-14.37, 1.01, 9.75], [-18.34, 4.14, 10.21], [-18.51, 0.02, 10.9], [-16.93, 2.89, 11.34], [-15.81, 4.66, 11.68], [-17.59, 0.98, 11.85], [-15.53, 2.13, 12.83], [-18.06, 3.8, 12.83], [-16.19, 0.2, 13.26], [-14.6, 3.16, 13.69], [-15.53, 4.28, 14.43], [-18.53, 2.3, 14.83], [-16.85, 0.33, 15.23], [-17.78, 1.45, 15.98], [-16.19, 4.41, 16.41], [-14.32, 0.81, 16.84], [-16.85, 2.48, 16.84], [-14.81, 3.63, 17.92], [-17.35, 5.3, 17.92], [-15.48, 1.7, 18.35], [-18.57, 4.66, 18.78], [-18.78, 0.47, 19.52], [-17.82, 3.8, 19.92], [-16.14, 1.83, 20.32], [-17.07, 2.95, 21.06], [-14.76, 0.61, 21.5], [-18.27, 2.3, 21.95], [-16.14, 3.97, 21.95], [-18.77, 5.13, 23.0], [-15.87, 1.45, 23.13], [-14.75, 3.23, 23.42], [-17.15, 0.83, 23.91], [-18.03, 1.99, 24.63], [-17.32, 5.21, 25.13], [-15.25, 3.6, 25.49], [-16.34, 4.57, 26.24], [-18.78, 2.21, 26.53], [-17.27, 3.58, 27.16], [-14.82, 0.48, 27.02], [-1.07, 2.5, 42.73], [-1.43, 5.15, 40.76], [-1.07, 2.5, 38.83], [-1.43, 5.15, 36.94], [-1.07, 2.5, 35.03], [-1.46, 5.21, 33.12], [-0.98, 2.64, 31.21], [-0.53, 0.13, 29.23], [-4.05, 4.77, 42.73], [-3.7, 2.12, 40.76], [-4.05, 4.77, 38.83], [-3.7, 2.12, 36.94], [-4.05, 4.77, 35.03], [-3.72, 2.23, 33.09], [-4.05, 5.05, 31.09], [-3.45, 2.59, 29.3], [-9.3, 4.01, 42.73], [-8.94, 1.36, 40.76], [-9.3, 4.01, 38.83], [-8.94, 1.36, 36.94], [-9.3, 4.01, 35.03], [-8.92, 1.26, 33.06], [-9.27, 3.75, 31.04], [-9.31, 0.92, 29.25], [-6.32, 1.74, 42.73], [-6.68, 4.39, 40.76], [-6.32, 1.74, 38.83], [-6.68, 4.39, 36.94], [-6.32, 1.74, 35.03], [-6.68, 4.42, 33.01], [-6.33, 1.83, 30.94], [-6.66, 4.54, 28.99], [-14.55, 3.25, 42.73], [-14.19, 0.6, 40.76], [-14.55, 3.26, 38.83], [-14.19, 0.6, 36.94], [-14.55, 3.26, 35.03], [-14.2, 0.58, 33.18], [-14.57, 3.2, 31.28], [-14.28, 0.51, 29.26], [-11.56, 0.98, 42.73], [-11.92, 3.63, 40.76], [-11.56, 0.98, 38.83], [-11.92, 3.63, 36.94], [-11.57, 0.98, 35.03], [-11.88, 3.55, 33.13], [-11.67, 0.77, 31.25], [-12.11, 3.32, 29.3], [-16.81, 0.22, 42.73], [-17.17, 2.87, 40.76], [-16.81, 0.22, 38.83], [-17.17, 2.88, 36.94], [-16.81, 0.22, 35.03], [-17.18, 2.88, 33.19], [-16.78, 0.24, 31.28], [-17.1, 2.94, 29.32]], "relaxed_positions_A": [[-11.42, 0.29, 7.91], [-14.44, 2.59, 7.67], [-13.02, 3.84, 8.34], [-10.66, 1.57, 8.55], [-11.77, 2.56, 9.32], [-9.69, 1.01, 9.75], [-13.66, 4.14, 10.21], [-13.83, 0.02, 10.9], [-12.25, 2.89, 11.34], [-11.13, 4.66, 11.68], [-12.91, 0.98, 11.85], [-10.85, 2.13, 12.83], [-13.38, 3.8, 12.83], [-11.51, 0.2, 13.26], [-9.92, 3.16, 13.69], [-10.85, 4.28, 14.43], [-13.85, 2.3, 14.83], [-12.17, 0.33, 15.23], [-13.1, 1.45, 15.98], [-11.51, 4.41, 16.41], [-9.64, 0.81, 16.84], [-12.17, 2.48, 16.84], [-10.13, 3.63, 17.92], [-12.67, 5.3, 17.92], [-10.8, 1.7, 18.35], [-13.89, 4.66, 18.78], [-14.1, 0.47, 19.52], [-13.14, 3.8, 19.92], [-11.46, 1.83, 20.32], [-12.39, 2.95, 21.06], [-10.08, 0.61, 21.5], [-13.61, 2.31, 21.92], [-11.46, 3.98, 21.93], [-14.07, 5.16, 23.03], [-11.19, 1.49, 23.07], [-10.06, 3.25, 23.4], [-12.46, 0.9, 23.91], [-13.35, 2.09, 24.57], [-11.86, 0.12, 25.19], [-10.54, 3.74, 25.38], [-11.55, 4.72, 26.22], [-13.96, 2.36, 26.56], [-12.46, 3.7, 27.12], [-9.96, 0.56, 27.01], [-6.74, 0.29, 7.91], [-9.76, 2.59, 7.67], [-8.34, 3.84, 8.34], [-5.98, 1.57, 8.55], [-7.08, 2.56, 9.32], [-5.01, 1.01, 9.75], [-8.98, 4.14, 10.21], [-9.15, 0.02, 10.9], [-7.57, 2.89, 11.34], [-6.45, 4.66, 11.68], [-8.23, 0.98, 11.85], [-6.17, 2.13, 12.83], [-8.7, 3.8, 12.83], [-6.83, 0.2, 13.26], [-5.24, 3.16, 13.69], [-6.17, 4.28, 14.43], [-9.17, 2.3, 14.83], [-7.49, 0.33, 15.23], [-8.42, 1.45, 15.98], [-6.83, 4.41, 16.41], [-4.96, 0.81, 16.84], [-7.49, 2.48, 16.84], [-5.45, 3.63, 17.92], [-7.99, 5.3, 17.92], [-6.11, 1.7, 18.35], [-9.2, 4.66, 18.78], [-9.42, 0.47, 19.52], [-8.45, 3.8, 19.92], [-6.78, 1.83, 20.32], [-7.7, 2.95, 21.06], [-5.4, 0.61, 21.5], [-8.93, 2.32, 21.92], [-6.77, 3.97, 21.92], [-9.42, 5.17, 22.9], [-6.53, 1.49, 23.03], [-5.33, 3.2, 23.36], [-7.82, 0.88, 23.82], [-8.71, 2.03, 24.57], [-7.93, 5.21, 24.96], [-5.97, 3.43, 25.28], [-6.95, 4.5, 26.0], [-9.35, 2.51, 26.53], [-7.81, 3.66, 27.08], [-5.4, 0.26, 26.87], [-2.05, 0.29, 7.91], [-5.08, 2.59, 7.67], [-3.65, 3.84, 8.34], [-1.3, 1.57, 8.55], [-2.4, 2.56, 9.32], [-0.33, 1.01, 9.75], [-4.29, 4.14, 10.21], [-4.47, 0.02, 10.9], [-2.88, 2.89, 11.34], [-1.77, 4.66, 11.68], [-3.55, 0.98, 11.85], [-1.49, 2.13, 12.83], [-4.02, 3.8, 12.83], [-2.15, 0.2, 13.26], [-0.56, 3.16, 13.69], [-1.49, 4.28, 14.43], [-4.49, 2.3, 14.83], [-2.81, 0.33, 15.23], [-3.74, 1.45, 15.98], [-2.15, 4.41, 16.41], [-0.28, 0.81, 16.84], [-2.81, 2.48, 16.84], [-0.77, 3.63, 17.92], [-3.3, 5.3, 17.92], [-1.43, 1.7, 18.35], [-4.52, 4.66, 18.78], [-4.74, 0.47, 19.52], [-3.77, 3.8, 19.92], [-2.1, 1.83, 20.32], [-3.02, 2.95, 21.06], [-0.72, 0.61, 21.5], [-4.23, 2.28, 21.9], [-2.09, 3.95, 21.95], [-4.71, 5.13, 22.91], [-1.81, 1.41, 23.12], [-0.69, 3.19, 23.45], [-3.1, 0.77, 23.89], [-4.0, 1.94, 24.56], [-3.33, 5.05, 25.06], [-1.26, 3.46, 25.43], [-2.38, 4.38, 26.19], [-4.84, 2.15, 26.48], [-3.26, 3.35, 27.11], [-0.92, 0.3, 26.99], [-16.1, 0.29, 7.91], [-0.4, 2.59, 7.67], [-17.7, 3.84, 8.34], [-15.34, 1.57, 8.55], [-16.45, 2.56, 9.32], [-14.37, 1.01, 9.75], [-18.34, 4.14, 10.21], [-18.51, 0.02, 10.9], [-16.93, 2.89, 11.34], [-15.81, 4.66, 11.68], [-17.59, 0.98, 11.85], [-15.53, 2.13, 12.83], [-18.06, 3.8, 12.83], [-16.19, 0.2, 13.26], [-14.6, 3.16, 13.69], [-15.53, 4.28, 14.43], [-18.53, 2.3, 14.83], [-16.85, 0.33, 15.23], [-17.78, 1.45, 15.98], [-16.19, 4.41, 16.41], [-14.32, 0.81, 16.84], [-16.85, 2.48, 16.84], [-14.81, 3.63, 17.92], [-17.35, 5.3, 17.92], [-15.48, 1.7, 18.35], [-18.57, 4.66, 18.78], [-18.78, 0.47, 19.52], [-17.82, 3.8, 19.92], [-16.14, 1.83, 20.32], [-17.07, 2.95, 21.06], [-14.76, 0.61, 21.5], [-18.28, 2.3, 21.92], [-16.13, 3.97, 21.93], [-18.76, 5.12, 22.97], [-15.87, 1.44, 23.1], [-14.75, 3.23, 23.45], [-17.14, 0.81, 23.91], [-18.04, 1.98, 24.59], [-17.31, 5.19, 25.13], [-15.25, 3.59, 25.46], [-16.33, 4.54, 26.24], [-18.76, 2.17, 26.55], [-17.26, 3.53, 27.13], [-14.82, 0.46, 27.0], [-1.11, 2.51, 42.66], [-1.47, 5.16, 40.69], [-1.11, 2.51, 38.76], [-1.47, 5.16, 36.86], [-1.11, 2.51, 34.95], [-1.51, 5.23, 33.05], [-1.01, 2.64, 31.25], [-0.63, 0.12, 29.25], [-4.09, 4.78, 42.66], [-3.74, 2.13, 40.69], [-4.09, 4.78, 38.76], [-3.74, 2.13, 36.86], [-4.1, 4.78, 34.95], [-3.76, 2.25, 33.04], [-4.13, 5.1, 31.07], [-3.45, 2.64, 29.31], [-9.34, 4.02, 42.66], [-8.98, 1.37, 40.69], [-9.34, 4.03, 38.76], [-8.98, 1.37, 36.86], [-9.34, 4.03, 34.95], [-8.96, 1.25, 32.98], [-9.27, 3.71, 31.01], [-9.36, 0.88, 29.26], [-6.36, 1.75, 42.66], [-6.72, 4.4, 40.69], [-6.36, 1.75, 38.76], [-6.72, 4.41, 36.86], [-6.36, 1.75, 34.95], [-6.72, 4.42, 32.94], [-6.36, 1.82, 30.91], [-6.67, 4.52, 28.96], [-14.59, 3.27, 42.66], [-14.23, 0.61, 40.69], [-14.59, 3.27, 38.76], [-14.23, 0.62, 36.86], [-14.59, 3.27, 34.95], [-14.25, 0.58, 33.12], [-14.6, 3.17, 31.29], [-14.35, 0.48, 29.27], [-11.61, 0.99, 42.66], [-11.97, 3.65, 40.69], [-11.61, 1.0, 38.76], [-11.97, 3.65, 36.86], [-11.61, 1.0, 34.95], [-11.9, 3.56, 33.05], [-11.75, 0.82, 31.24], [-12.13, 3.36, 29.32], [-16.85, 0.24, 42.66], [-17.21, 2.89, 40.69], [-16.85, 0.24, 38.76], [-17.21, 2.89, 36.86], [-16.86, 0.24, 34.95], [-17.21, 2.91, 33.13], [-16.87, 0.31, 31.27], [-17.16, 3.0, 29.34]], "largest_force_eV_per_A": 0.031}, "notes_on_the_results": {"warnings": ["The Fermi level has reached r²SCAN's own conduction band, whose carriers hold it back, so the barriers are less sure. The edges are read just behind the relaxed atoms."]}, "run_times": ["structure search with the learned potential PET-MAD and D3 (232 atoms): 883 s on 16 vCPUs (AMD EPYC).", "r²SCAN+rVV10 potentials and edges of a bulk crystal in our DFT code (11 atoms): 5 s on 16 vCPUs (AMD EPYC).", "HSE06 band edges of a bulk crystal in our DFT code (11 atoms): 7 s on 16 vCPUs (AMD EPYC).", "r²SCAN+rVV10 relaxation of a slab in our DFT code, 5 runs (56 to 232 atoms): 41 to 1,172 s each on 16 vCPUs (AMD EPYC, Intel Xeon).", "r²SCAN+rVV10 single point of a slab in our DFT code (232 atoms): 348 s on 60 vCPUs (Intel Xeon).", "r²SCAN+rVV10 single point of a slab in our DFT code, 4 runs (56 to 232 atoms): 18 to 504 s each on 16 vCPUs (AMD EPYC, Intel Xeon)."]}